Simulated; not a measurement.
{"formula": "Sr6Sn5N2", "space_group": "Pmmn", "property": "Bader charges", "method": {"name": "r²SCAN, with Bader's analysis of the density", "program": "our DFT code", "known_error": "In our tests on over 100 crystals, our DFT code's and VASP's mean charges of an element differed by 0.01 e in the median, and by about 0.3 e at most, in perchlorates, where our DFT code's match a calculation with all the electrons."}, "notes": ["Sites are numbered by element in the order of the structure's list, and are given only where an element's atoms differ by 0.05 e or more.", "A Bader charge is not an oxidation state: in a salt it's usually smaller, and in an alloy it also counts how the atoms share the space.", "Our own script averages the atoms' charges, and gives any maximum of the density on a bond between two like atoms of a non-metal or metalloid to those atoms.", "Electrons between the atoms, as in an electride, count as an atom's unless the density has a maximum there.", "The values leave out spin–orbit coupling."], "structure": {"origin_choice": 2, "cell": {"a": 4.288, "b": 18.9, "c": 9.549}, "sites": [["Sr", "2a", 0.25, 0.25, 0.2362], ["Sr", "2b", 0.25, 0.75, 0.1653], ["Sr", "4e", 0.25, 0.0679, 0.8813], ["Sr", "4e", 0.25, 0.612, 0.4485], ["Sn", "2a", 0.25, 0.25, 0.5733], ["Sn", "4e", 0.25, 0.053, 0.2756], ["Sn", "4e", 0.25, 0.6228, 0.8653], ["N", "4e", 0.25, 0.1642, 0.7134]], "relaxed_in": "r²SCAN", "starting_structure": "a guess, made by putting other elements into another crystal's structure, and relaxing or resizing it with learned potentials"}, "values": {"mean_charges_e": {"Sr": 1.38, "Sn": -0.92, "N": -1.83}, "charges_of_unlike_sites_e": {"Sr1": 1.34, "Sr2": 1.42, "Sr3": 1.34, "Sr4": 1.42, "Sn1": 0.04, "Sn2": -1.09, "Sn3": -1.24}, "mean_basin_volumes_Å3": {"Sr": 21.6, "Sn": 42.5, "N": 22.5}}, "ground_state": {"method": "r²SCAN", "program": "our DFT code", "energy_above_hull_meV_per_atom": 29, "magnetic_order": "none"}, "run_times": {"this_property": ["Our DFT code, r²SCAN single point with Bader charges (26 atoms, 112 k-points): 57 s on 16 vCPUs (Intel Xeon)."]}}